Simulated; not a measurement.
{"material": "amorphous Ge₃₅Si₈S₅₇", "family": "chalcogenide glasses", "design": {"Ge": 35, "As": 0, "Sb": 0, "Si": 8, "Ga": 0, "chalcogens": {"S": 100}}, "nominal_atomic_percent": {"Ge": 35, "Si": 8, "S": 57.0}, "method": "One small cell of this glass, which a learned potential quenched from the melt. r²SCAN-D3 in the DFT code relaxed the atoms without spin, in a cell whose volume the potential had set, and HSE06 was run on the result. A gap lies between a cell's highest filled and lowest empty levels at Γ. The gap without tail states leaves about four orbitals per hundred atoms out of each band. The formation energy is from the elements' crystals, with no correction. The quench is many orders of magnitude faster than any real melt's, and the glass has no hydrogen or pores, so a deposited film may be denser or lighter. This composition may crystallise or unmix when it is really melted. In tests r²SCAN-D3 lowered the potential's resting cells by 20 to 75 meV/atom, so the potential's structures are approximate.", "check_against_measurements": "None of these values has been checked against measurements.", "atoms_in_the_cell": {"Ge": 28, "S": 46, "Si": 7}, "shows_crystalline_order": false, "formation_energy_ev_per_atom": -0.325, "r2scan_gap_ev": 1.76, "r2scan_gap_without_tail_states_ev": 2.129, "hse06_gap_ev": 2.211, "hse06_gap_without_tail_states_ev": 2.658, "relaxation": {"converged": true, "steps": 20, "energy_change_ev": -1.872, "largest_force_left_ev_per_angstrom": 0.031}, "structure_from_the_learned_potential": {"cubic_cell_side_angstrom": 12.758, "positions_angstrom": {"Ge": [[3.74, 9.017, 1.278], [3.354, 9.258, 7.375], [11.757, 2.858, 4.55], [9.903, 6.491, 10.585], [9.742, 6.699, 6.954], [4.256, 10.993, 9.045], [1.422, 7.762, 4.073], [8.759, 4.598, 6.226], [8.617, 7.584, 0.804], [1.478, 0.399, 5.698], [5.658, 1.21, 1.389], [9.112, 0.442, 6.048], [11.971, 9.941, 10.903], [10.095, 10.842, 1.595], [6.351, 4.191, 6.995], [6.32, 12.263, 4.437], [3.906, 5.953, 6.182], [11.94, 7.028, 12.043], [6.703, 1.777, 10.133], [6.738, 10.52, 1.085], [5.302, 8.98, 5.631], [3.312, 3.627, 1.126], [12.502, 2.113, 9.53], [12.039, 2.265, 0.964], [6.408, 7.072, 8.921], [1.502, 9.687, 5.74], [1.037, 11.247, 2.006], [2.296, 3.218, 3.942]], "S": [[0.969, 9.626, 9.343], [7.684, 11.019, 6.16], [2.518, 11.432, 4.702], [2.562, 5.416, 0.034], [1.506, 2.6, 11.073], [0.678, 6.125, 10.21], [7.38, 1.48, 4.946], [8.448, 4.855, 4.012], [3.242, 9.077, 11.727], [4.812, 12.601, 7.48], [0.649, 3.587, 7.967], [8.125, 0.679, 8.35], [1.15, 0.144, 7.944], [10.378, 4.525, 9.483], [3.797, 7.598, 4.349], [8.733, 9.638, 12.615], [10.205, 0.018, 0.204], [9.305, 8.159, 5.272], [1.803, 2.146, 1.999], [7.127, 7.573, 2.483], [3.406, 12.429, 10.642], [8.068, 11.47, 2.737], [11.96, 4.663, 0.064], [6.672, 12.575, 12.345], [4.732, 2.649, 12.543], [6.652, 4.755, 9.169], [1.407, 8.874, 1.942], [8.724, 2.271, 11.099], [7.734, 2.289, 1.591], [0.569, 4.463, 4.571], [8.2, 6.037, 12.012], [0.579, 11.509, 12.293], [3.378, 11.491, 1.265], [6.2, 6.806, 6.492], [11.995, 6.688, 7.199], [3.103, 7.155, 8.052], [10.358, 7.139, 2.135], [10.689, 3.084, 2.639], [8.903, 7.72, 8.836], [11.057, 11.541, 9.415], [6.467, 10.53, 9.44], [10.395, 2.988, 6.364], [12.372, 0.703, 4.542], [4.071, 4.286, 3.12], [12.164, 10.351, 6.337], [3.01, 2.008, 5.65]], "Si": [[12.729, 11.107, 8.226], [0.969, 4.532, 11.694], [12.209, 5.162, 8.624], [6.768, 11.901, 7.851], [8.379, 1.072, 0.018], [8.822, 6.906, 3.641], [2.666, 11.06, 12.034]]}}, "structure_relaxed_by_dft": {"cubic_cell_side_angstrom": 12.758, "positions_angstrom": {"Ge": [[3.745, 8.931, 1.452], [3.557, 9.11, 7.318], [11.73, 2.624, 4.506], [9.901, 6.684, 10.399], [9.849, 6.694, 6.789], [4.331, 10.845, 8.984], [1.41, 7.616, 4.243], [8.901, 4.66, 5.61], [8.75, 8.111, 0.725], [1.611, 0.37, 5.94], [5.482, 1.423, 1.581], [9.267, 0.62, 6.492], [12.288, 9.633, 10.847], [9.963, 11.634, 1.611], [6.504, 3.751, 5.793], [6.356, 12.196, 4.768], [4.062, 5.886, 6.174], [11.917, 7.247, 11.86], [6.434, 2.224, 9.673], [6.65, 10.891, 0.946], [5.34, 9.024, 5.475], [3.045, 3.508, 1.246], [12.464, 2.01, 9.434], [11.826, 1.87, 0.897], [6.314, 6.534, 8.645], [1.608, 9.594, 5.797], [0.987, 10.968, 2.131], [2.239, 3.084, 4.04]], "S": [[1.189, 9.505, 9.322], [7.811, 11.02, 6.314], [2.63, 11.453, 4.879], [1.925, 5.249, 0.479], [1.348, 2.49, 11.109], [0.599, 5.97, 10.395], [7.407, 1.543, 5.375], [9.645, 5.218, 3.547], [3.263, 8.802, 11.868], [4.977, 12.58, 7.622], [0.603, 3.611, 7.964], [8.229, 0.62, 8.752], [1.218, 0.069, 8.177], [10.295, 4.617, 9.423], [3.787, 7.489, 4.387], [8.769, 10.197, 12.626], [9.851, 0.614, 12.636], [9.691, 8.354, 5.235], [1.824, 1.852, 2.225], [7.407, 7.767, 2.472], [3.49, 12.135, 10.66], [7.895, 11.679, 2.769], [11.442, 4.093, 0.028], [6.462, 0.17, 12.415], [4.506, 2.773, 12.631], [6.786, 4.156, 8.163], [1.394, 8.634, 2.065], [7.964, 3.097, 11.162], [7.502, 2.602, 1.777], [0.419, 4.317, 4.397], [8.232, 6.561, 11.963], [0.532, 11.169, 12.352], [3.285, 11.394, 1.284], [6.318, 6.932, 6.272], [12.072, 6.81, 7.323], [3.333, 7.02, 8.113], [10.643, 7.99, 1.915], [10.44, 2.088, 2.831], [8.799, 7.645, 8.604], [11.103, 11.143, 9.587], [6.495, 10.315, 9.511], [10.407, 3.055, 6.298], [12.516, 0.555, 4.775], [3.915, 4.256, 3.195], [12.288, 10.329, 6.382], [3.024, 2.08, 5.863]], "Si": [[0.029, 10.963, 8.31], [0.573, 4.272, 11.89], [12.194, 5.185, 8.673], [6.92, 11.827, 8.075], [7.994, 1.692, 12.734], [9.302, 7.295, 3.449], [2.673, 10.796, 12.054]]}}, "run_times": ["a learned potential's quench at 0.5 K/ps in LAMMPS, 4 melts to a run, 4 runs (400 atoms): 4,792 to 6,111 s each on 4 vCPUs (Intel Xeon).", "a learned potential's quench of 6 small cells in LAMMPS (79 atoms): 277 s on 4 vCPUs (AMD EPYC).", "r²SCAN-D3 relaxation, 6 runs (79 to 81 atoms): 75 to 143 s each on 16 vCPUs (AMD EPYC, Intel Xeon).", "r²SCAN-D3 single point, 6 runs (79 to 81 atoms): 8 to 13 s each on 16 vCPUs (AMD EPYC, Intel Xeon).", "HSE06 single point, 6 runs (79 to 81 atoms): 15 to 44 s each on 16 vCPUs (AMD EPYC, Intel Xeon)."]}